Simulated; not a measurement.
{"property": "binding of a point defect to a dislocation", "host": "Ta", "host_structure": "bcc", "dislocation": "1/2⟨111⟩ 71° mixed dislocation", "burgers_vector": "1/2⟨111⟩, 2.84 Å long", "line": "⟨111⟩", "glide_plane": "{110}", "defect": "Sn in place of Ta", "series": ["Substitutes for Ta, and its vacancy, at the 1/2⟨111⟩ 71° mixed dislocation in Ta, by defect", "Sn in place of Ta at the dislocations of Ta, by dislocation", "Substitutional Sn at the 1/2⟨111⟩ 71° mixed dislocation in bcc elements, by host"], "definition": "The defect's energy in the perfect crystal less that at its best place found at the core, each over the same cell without it, so that a positive value means attraction. The defect is defined by the atoms added and removed, and may take any shape.", "cell": "A periodic cell of 414 atoms, 8.5 Å long along the line, has two straight dislocations of opposite sign. Each lies 19 Å from the nearest other, and the cell was strained to cancel its mean normal stresses across the line, which leaves shear stresses of up to 0.2 GPa. One dislocation takes the defect.", "method": "Plane-wave PAW DFT in our DFT code, at 0 K, with no vibrations or spin–orbit coupling. Every run has a cutoff of 330 eV (the middle of its fade, and below the program's default for many elements), with our DFT code's larger frozen core for Ta, and Gaussian smearing of 0.25 eV. PBEsol relaxed the structures, at its own lattice. The values in r²SCAN and RPBE are single points on those, scaled to each one's own volume. Each supercell's energy follows our DFT code's search for lower electronic states, magnetic ones included. The reference is a perfect supercell of 216 atoms with the same length along the line. Forces are under 0.02 eV/Å, with the atoms over 11 Å across the line from the defect held, on a 1×1×2 k-mesh that is shifted by a quarter step. Half-shifted meshes of 2×2×7 and 3×3×7 in the two cells, run from the same moments with no new search, change PBEsol's binding by -0.03 eV, which is added to each method's value. They also decide between places within 0.08 eV.", "search": "At the core the learned potential PET-MAD made 33 relaxations, from unlike sites and from random leaps. DFT relaxed 5 structures: the lowest of those and some sites picked for their strain or bonding. The perfect crystal was searched likewise, with 1 in DFT.", "known_errors": "This kind of calculation narrowly missed its check against measurements. r²SCAN gave 9 of 13 bindings within a factor of 1.5 (median error 18%), while H in Al, N in Fe, O in Ta and Ag in Al were 36 to 70% too weak. Differences between like cases had 13 of 16 signs right, but a median error of 53%, where 50% was allowed. That covers only the hosts Al, Fe, Ni, Cu, Ag, Ta and W. In a test with embedded-atom potentials, this cell bound a vacancy 14% more strongly in W and 15% more strongly in Fe than a cell over twice as wide. In 5 DFT repeats, a line at least half as long again changed the binding by 0.015 eV (3%) on average. In 11 random cases, a search twice as wide and from another seed changed none by over 0.03 eV (3%). On nine bindings in Al, Cu, Mo and W, eight of them in smaller cells, r²SCAN in VASP differed by 0.012 eV (2%) on average, and by at most 0.035 eV (9%). On 27 in Al, Nb and Ta it differed by 0.029 eV (4%) on average, and most for Fe, whose moments differed too: by 0.12 eV (14%) in Ta, and by 0.23 eV in Nb, where our DFT code found no binding. In 58 tests of r²SCAN, PBEsol and RPBE on small cells, these settings gave forces within 0.5% of those at 600 eV with the default cores.", "doubts": ["Some of these results are doubtful; see the notes after them."], "binding_energy_eV": {"PBEsol": 0.12, "r²SCAN": 0.06, "RPBE": 0.15}, "agreement": "All find attraction. They span 0.09 eV, or 82% of their mean size.", "by_place": {"about": "PBEsol's binding at each unlike place that it relaxed, on the relaxations' mesh, plus the finer meshes' change of the best place's binding. So the other rows can be 0.1 eV off.", "columns": ["x from the core's middle (Å)", "y", "the clean site's volume (% over the crystal's)", "nearest atoms", "binding (eV)"], "rows": [[-1.5, 1.9, 9.8, "13 Ta at 2.87–3.55 Å", 0.12], [-1.2, -0.7, -4.4, "12 Ta at 2.68–3.29 Å", 0.04], [1.2, -0.7, -4.3, "12 Ta at 2.69–3.30 Å", 0.04], [-4.4, 2.0, 4.0, "13 Ta at 2.86–3.51 Å", 0.03], [-2.6, -12.3, -0.2, "14 Ta at 2.88–3.30 Å", -0.02, "between the dislocations"]]}, "structures_in_PBEsol": {"about": "Of the main states. Atoms are given in Å from the guest, with z along the line, and at the core y normal to {110}. The crystal's nearest neighbours are 2.84 Å apart. A Löwdin charge depends on its basis, and suits only a comparison of the two places.", "clean_core": {"atoms_unlike_the_crystal's_by_common_neighbour_analysis_in_2.84_ang_of_line": {"other": 4}}, "at_the_core": {"ang_from_the_core's_middle": 2.4, "side": "away from the extra half-plane (stretched)", "clean_site's_Voronoi_volume_percent_over_the_crystal's": 9.8, "nearest_atoms": "13 Ta at 2.87–3.55 Å", "ang_off_its_site": 0.11, "host_atoms_that_moved_over_0.3_bonds": 0, "Lowdin_charge_e": -0.36, "moment_added_to_the_cell_muB": 0.0, "atoms": ["Sn 0.00 0.00 0.00", "Ta -1.39 2.32 0.97", "Ta 0.04 -0.07 2.88", "Ta 1.57 2.25 -0.91", "Ta 0.28 -2.52 -1.39", "Ta -0.04 -0.07 -2.91", "Ta 0.29 -2.55 1.46", "Ta -2.99 0.04 -1.11", "Ta -1.33 2.23 -1.90", "Ta -2.17 -2.38 0.54", "Ta 1.51 2.18 1.96", "Ta 3.16 -0.07 1.18", "Ta -2.96 0.07 1.76", "Ta 3.12 -0.06 -1.68", "Ta 2.69 -2.56 -0.35", "Ta -2.16 -2.42 -2.31"]}, "in_the_perfect_crystal": {"nearest_atoms": "14 Ta at 2.88–3.29 Å", "ang_off_its_site": 0.0, "host_atoms_that_moved_over_0.3_bonds": 0, "Lowdin_charge_e": -0.32, "moment_added_to_the_cell_muB": 0.0, "atoms": ["Sn 0.00 0.00 0.00", "Ta 0.00 0.00 -2.88", "Ta 0.00 0.00 2.88", "Ta -1.38 2.38 0.98", "Ta 1.38 -2.38 -0.98", "Ta -2.75 0.01 -0.97", "Ta 2.76 0.00 0.97", "Ta -1.38 -2.38 0.98", "Ta 1.38 2.38 -0.98", "Ta -1.34 -2.32 -1.89", "Ta 1.34 2.32 1.89", "Ta 1.34 -2.33 1.89", "Ta -1.34 2.33 -1.89", "Ta -2.69 0.00 1.90", "Ta 2.69 0.00 -1.90"]}}, "notes_on_the_results": {"doubts": ["The other methods borrow the main one's correction for the k-mesh. For this guest their difference from it changes between perfect supercells, so their bindings may be a tenth or more off."]}, "run_times": ["PBEsol relaxation of the host alone in the dipole's cell, with a search for lower electronic states, in our DFT code (414 atoms): 94 s on one H200.", "a search of a defect's sites and shapes, with the learned potential PET-MAD, 2 runs (216 to 414 atoms): 60 to 159 s each on 16 vCPUs (AMD EPYC).", "PBEsol relaxation of the defect in the dipole's cell, with a search for lower electronic states, in our DFT code, 5 runs (414 atoms): 80 to 87 s each on one H100.", "PBEsol single point of the host alone in the dipole's cell, on a finer mesh, in our DFT code (414 atoms): 33 s on one H200.", "PBEsol single point of the defect in the dipole's cell, on a finer mesh, in our DFT code (414 atoms): 29 s on one H100.", "r²SCAN single point of the defect in the dipole's cell, with a search for lower electronic states, in our DFT code (414 atoms): 119 s on one H100.", "r²SCAN single point of the host alone in the dipole's cell, with a search for lower electronic states, in our DFT code (414 atoms): 128 s on one H100.", "RPBE single point of the defect in the dipole's cell, with a search for lower electronic states, in our DFT code (414 atoms): 65 s on one H100.", "RPBE single point of the host alone in the dipole's cell, with a search for lower electronic states, in our DFT code (414 atoms): 69 s on one H200.", "PBEsol relaxation of the host alone in the perfect supercell, with a search for lower electronic states, in our DFT code (216 atoms): 680 s on 16 vCPUs (AMD EPYC).", "PBEsol relaxation of the defect in the perfect supercell, with a search for lower electronic states, in our DFT code (216 atoms): 3,746 s on 16 vCPUs (Intel Xeon).", "PBEsol single point of the host alone in the perfect supercell, on a finer mesh, in our DFT code (216 atoms): 20 s on one H200.", "PBEsol single point of the defect in the perfect supercell, on a finer mesh, in our DFT code (216 atoms): 19 s on one H100.", "r²SCAN single point of the defect in the perfect supercell, with a search for lower electronic states, in our DFT code (216 atoms): 40 s on one H100.", "r²SCAN single point of the host alone in the perfect supercell, with a search for lower electronic states, in our DFT code (216 atoms): 1,587 s on 16 vCPUs (AMD EPYC).", "RPBE single point of the defect in the perfect supercell, with a search for lower electronic states, in our DFT code (216 atoms): 24 s on one H100.", "RPBE single point of the host alone in the perfect supercell, with a search for lower electronic states, in our DFT code (216 atoms): 688 s on 16 vCPUs (AMD EPYC)."]}